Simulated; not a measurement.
{"series": "Adsorption of aldehydes and ketones on Si(100)-(2×1), with one Cl on each dimer atom", "what_changes": "the groups on the carbonyl", "about": "These values are gathered from the members' own records, and the series may have further members that aren't given here. A pair of members is compared in the methods that have both. The methods disagree on it if two put it in opposite orders, each by more than any stated margin, and it's otherwise too close to tell if one is within that margin. Signs are counted likewise. A percentage is null where the mean size is within the margin. Agreement between methods doesn't show that they're right.", "quantities": [{"quantity": "adsorption energy, in eV", "methods_and_checks": ["Plane-wave PAW DFT, with one adsorbate in a periodic slab's cell. A learned potential proposed the poses, r²SCAN+rVV10 relaxed the best, and the other functionals took its lowest structure, which they relaxed again on metals and left as it was elsewhere, so another form may be lower in them. Each value is for the lowest structure found in which the adsorbate stays whole, counted from the clean slab and the free adsorbate, and is negative for binding. A member that reacted in every start, or in effect in its lowest structure, is missing. Reactions weren't searched for and no barrier was calculated, so a member with no remark on a lower product may be only metastable too. Members can also differ in their cell, as each one's coverage shows, and unlike surfaces in their slab's thickness and in how fully they're ended."], "members": [{"member": "HCHO", "note": "0.8 per nm²; no bond to the surface; the search also met a lower product of a reaction, at -1.34 eV in r²SCAN+rVV10; its class is unchecked against measurements", "r²SCAN+rVV10": -0.17, "rev-vdW-DF2": -0.14, "RPBE-D3": -0.15, "HSE06-D3": -0.17, "ωB97M-V": -0.17}, {"member": "MeCHO", "note": "0.8 per nm²; no bond to the surface; the search also met a lower product of a reaction, at -1.10 eV in r²SCAN+rVV10; its class is unchecked against measurements", "r²SCAN+rVV10": -0.22, "rev-vdW-DF2": -0.19, "RPBE-D3": -0.19, "HSE06-D3": -0.22, "ωB97M-V": -0.23}, {"member": "acetone", "note": "0.8 per nm²; no bond to the surface; the search also met a lower product of a reaction, at -0.65 eV in r²SCAN+rVV10; its class is unchecked against measurements", "r²SCAN+rVV10": -0.26, "rev-vdW-DF2": -0.24, "RPBE-D3": -0.24, "HSE06-D3": -0.27, "ωB97M-V": -0.28}, {"member": "butanal", "note": "0.8 per nm²; no bond to the surface; the search also met a lower product of a reaction, at -1.19 eV in r²SCAN+rVV10; its class is unchecked against measurements", "r²SCAN+rVV10": -0.31, "rev-vdW-DF2": -0.28, "RPBE-D3": -0.28, "HSE06-D3": -0.31, "ωB97M-V": -0.34}, {"member": "benzaldehyde", "note": "0.8 per nm²; no bond to the surface; the search also met a lower product of a reaction, at -0.97 eV in r²SCAN+rVV10; its class is unchecked against measurements", "r²SCAN+rVV10": -0.41, "rev-vdW-DF2": -0.36, "RPBE-D3": -0.36, "HSE06-D3": -0.43, "ωB97M-V": -0.44}], "agreement": {"margin": 0.05, "all methods": {"on_each_member's_sign": {"agree": 5, "disagree": 0}, "on_each_pair's_order": {"agree": 7, "disagree": 0, "too_close_to_tell": 3}}, "rev-vdW-DF2 against r²SCAN+rVV10": {"on_each_member's_sign": {"agree": 5, "disagree": 0}, "on_each_pair's_order": {"agree": 7, "disagree": 0, "too_close_to_tell": 3}, "mean_difference": 0.032, "mean_absolute_difference_as_percent_of_the_mean_size": 11.7, "mean_absolute_difference_in_changes_between_members_as_percent_of_their_mean_size": 10.5}, "RPBE-D3 against r²SCAN+rVV10": {"on_each_member's_sign": {"agree": 5, "disagree": 0}, "on_each_pair's_order": {"agree": 7, "disagree": 0, "too_close_to_tell": 3}, "mean_difference": 0.03, "mean_absolute_difference_as_percent_of_the_mean_size": 10.9, "mean_absolute_difference_in_changes_between_members_as_percent_of_their_mean_size": 12.3}, "HSE06-D3 against r²SCAN+rVV10": {"on_each_member's_sign": {"agree": 5, "disagree": 0}, "on_each_pair's_order": {"agree": 7, "disagree": 0, "too_close_to_tell": 3}, "mean_difference": -0.006, "mean_absolute_difference_as_percent_of_the_mean_size": 2.2, "mean_absolute_difference_in_changes_between_members_as_percent_of_their_mean_size": 8.8}, "ωB97M-V against r²SCAN+rVV10": {"on_each_member's_sign": {"agree": 5, "disagree": 0}, "on_each_pair's_order": {"agree": 7, "disagree": 0, "too_close_to_tell": 3}, "mean_difference": -0.018, "mean_absolute_difference_as_percent_of_the_mean_size": 6.6, "mean_absolute_difference_in_changes_between_members_as_percent_of_their_mean_size": 14.0}}}]}